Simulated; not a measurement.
{"formula": "Cs2TiTeSe2", "space_group": "Cmcm", "property": "effective masses", "method": {"name": "r²SCAN+rVV10 without spin–orbit coupling or phonons, as the bare bands' conductivity masses, averaged over each edge's carriers at 300 K", "program": "The DFT code and BoltzTraP2 26.3.1", "known_error": "In our tests against HSE06 with spin–orbit coupling, r²SCAN's mean masses were 8% off for the electrons of 12 semiconductors and 13% off for the holes of nine, which were mostly too light."}, "notes": ["A carrier's mass is the harmonic mean over directions.", "The distance to the next band is the least at one k-point, among the states within 0.1 eV of the edge.", "Spin–orbit coupling on its heavy atoms can change the masses markedly.", "Coordinates of k are in the reciprocal axes of the conventional cell.", "The remaining notes are on the crystal's structure and ground state.", "Without spin–orbit coupling, a narrow gap in r²SCAN+rVV10 of a compound of Sb, Te, Hg or Tl can be too wide as well as too narrow."], "structure": {"cell": {"a": 12.698, "b": 9.896, "c": 6.872}, "sites": [["Cs", "8g", 0.1602, 0.1774, 0.25], ["Ti", "4c", 0, 0.5709, 0.25], ["Te", "4c", 0, 0.8336, 0.25], ["Se", "8e", 0.3661, 0, 0]], "relaxed_in": "r²SCAN+rVV10", "starting_structure": "a guess, made by putting other elements into another crystal's structure, and relaxing or resizing it with learned potentials"}, "values": {"electron_mass_mₑ": 0.96, "electron_masses_by_direction_mₑ": {"along c": 0.33, "along b": 21, "along a": 29}, "electron_density_of_states_mass_mₑ": 3.3, "effective_density_of_conduction_states_at_300_K_per_cm3": 1.5e+20, "conduction_bottom_at": "zone-boundary point k = (1, 0, 0)", "distance_to_the_next_conduction_band_eV": 0.46, "hole_mass_mₑ": 0.72, "hole_masses_by_direction_mₑ": {"along c": 0.3, "along b": 1.2, "along a": 13}, "hole_density_of_states_mass_mₑ": 1.4, "effective_density_of_valence_states_at_300_K_per_cm3": 4.2e+19, "valence_top_at": "zone-boundary point k = (1, 0, 0)", "distance_to_the_next_valence_band_eV": 0.04}, "ground_state": {"method": "r²SCAN+rVV10", "program": "dft", "energy_above_hull_meV_per_atom": 0, "magnetic_order": "none"}, "run_times": {"this_property": ["r²SCAN+rVV10 single point with band energies, 5 runs (12 atoms, 24 k-points): from 10 s (bands at 32 k-points) to 61 s (bands at 320 k-points) on 16 vCPUs, summing to 2.0 min.", "BoltzTraP2, band interpolation and Boltzmann transport (12 atoms, 6 bands, 383 irreducible k-points): 6 s on 4 vCPUs (AMD EPYC).", "Together these used 33 vCPU-minutes."]}}